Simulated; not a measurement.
{"formula": "LaScPt2Sn2", "space_group": "P-3m1", "property": "orbital make-up of the electronic states", "method": {"name": "r²SCAN, with Löwdin's projections of the states", "program": "our DFT code", "known_error": "In our tests on 61 crystals, our DFT code and VASP agreed within 0.05 eV on a centre and 1 point on a share nine times in ten, but another choice of orbitals often changes a share by 10 to 60% of itself, and typically moves a centre by 0.1 eV, or by 0.3 for an early metal's d and 0.7 for a metal's p."}, "notes": ["Our DFT code projects the states on free atoms' orbitals, made orthogonal by Löwdin's method, and our own script averages over energy, so counts and shares are approximate.", "A shell's centre is the mean energy of the middle 80% of its filled states, over all its element's atoms, and its marks are the means around their 10% and 90% points. Its count includes its share of the bonds, so a formally empty shell has one too.", "Energies are from the Fermi level, and states are counted down to −12 eV, or −17 for La 5d, Sc 3d, Sn 5s and Sn 5p. A shell may have gaps between its marks, so its centre is a mean and needn't be a level. Weight in a distant band can pull a mark far out, and the centre too.", "Densities of states are of both spins, and are converged to about 5%, except beside narrow peaks and in dips. Those at the Fermi level are averaged over about 0.1 eV, so beside a steep edge they take in its tail.", "The rest of the states lies in shells that aren't named, such as most elements' outer s, or in no orbital, as between the atoms. Most metals' empty p shells aren't projected on, so their neighbours' counts and shares take in part of that weight.", "The d shells of La and Sc are wide enough to take in part of the neighbours' states, so their weight in the filled states and at the Fermi level can be too high.", "The f shell of La is empty in the free atom, so its count is mixed in from other states, and its weight in the filled states and at the Fermi level depends much on the projection.", "These states are calculated without spin–orbit coupling, which would split Pt 5d and Sn 5p."], "values": {"filled_shells": {"La 5d": {"electrons_per_atom": 2.0, "centre_eV": -2.35, "lower_mark_eV": -6.5, "upper_mark_eV": -0.3}, "La 4f": {"electrons_per_atom": 0.2, "centre_eV": -1.65, "lower_mark_eV": -4.4, "upper_mark_eV": -0.3}, "Sc 3d": {"electrons_per_atom": 1.8, "centre_eV": -2.44, "lower_mark_eV": -6.3, "upper_mark_eV": -0.4}, "Pt 5d": {"electrons_per_atom": 9.0, "centre_eV": -3.49, "lower_mark_eV": -4.8, "upper_mark_eV": -2.1}, "Sn 5s": {"electrons_per_atom": 1.4, "centre_eV": -7.99, "lower_mark_eV": -9.4, "upper_mark_eV": -3.1}, "Sn 5p": {"electrons_per_atom": 3.0, "centre_eV": -2.99, "lower_mark_eV": -5.5, "upper_mark_eV": -0.6}}, "states_at_the_fermi_level_per_eV_per_atom": 0.31, "mean_states_per_eV_per_atom_in_ranges_from_the_fermi_level": {"−1.5 to 0 eV": 0.57, "−0.3 to 0 eV": 0.4, "0 to 0.3 eV": 0.31, "0 to 1.5 eV": 0.52}, "shares_at_the_fermi_level_percent": {"La 5d": 28, "Sn 5p": 27, "Pt 5d": 18, "Sc 3d": 17, "La 4f": 3, "Sn 5s": 1, "the rest": 6}, "states_at_the_fermi_level_per_eV_per_atom_of_its_element": {"La 5d": 0.52, "La 4f": 0.061, "Sc 3d": 0.32, "Pt 5d": 0.17, "Sn 5s": 0.009, "Sn 5p": 0.26}}, "structure": {"cell": {"a": 4.609, "c": 7.323}, "sites": [["La", "1a", 0, 0, 0], ["Sc", "1b", 0, 0, 0.5], ["Pt", "2d", "1/3", "2/3", 0.3107], ["Sn", "2d", "1/3", "2/3", 0.7093]], "relaxed_in": "r²SCAN", "starting_structure": "a guess, made by putting other elements into a known structure and scaling its cell"}, "ground_state": {"method": "r²SCAN", "program": "our DFT code", "energy_above_hull_meV_per_atom": 20, "magnetic_order": "none"}, "notes_on_the_results": {"notes": ["Within 1.5 eV of the Fermi level the density of states, per eV and atom and averaged over about 0.1 eV, is highest (0.91) at +0.95 eV. It stays above half of that from +0.48 to +1.28 eV. Within 1.5 eV of the Fermi level it is lowest (0.31) at +0.10 eV."]}, "run_times": {"this_property": ["Our DFT code, r²SCAN single point with density of states (6 atoms, 405 k-points, 2,601-point k-mesh for the density of states): 14 s on 16 vCPUs (AMD EPYC)."]}}